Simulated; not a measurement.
{"material": "Im-3m Ta(100) on P4₃2₁2 ZnP₂(001)", "family": "metals on semiconductors and insulators", "design": {"substrate": "ZnP2", "film": "Ta", "fit": 1}, "method": "One abrupt interface between two stoichiometric slabs in vacuum, at 0 K, with the film strained to the substrate. Indices are on the axes of each space group's standard setting. Each crystal was relaxed beforehand in r²SCAN+rVV10 in VASP. The learned potential PET-MAD ranked its faces and endings, and with D3 chose the arrangement, and but for magnetic metals and some other magnets set the film's thinning and inner displacements and each slab's far face, which DFT holds as they are. r²SCAN+rVV10 in our DFT code (PAW, 480 eV, dipole correction) relaxed up to 6 Å on each side of the interface, and the same atoms of each slab alone, for up to three pairs of endings. The values are those of the pair with the highest work of separation less the cost of its two cuts, which is the potential's less what the bare slabs gain in DFT. Band edges are those of the unstrained bulk crystals in HSE06, plus any spin–orbit shift from r²SCAN in VASP, lined up by the atoms' potentials in each slab's middle, and followed to the interface along any field there.", "check_against_measurements": {"summary": "The barriers were compared with published measurements on 249 pairs, whatever face was measured and with a pair's two barriers related by its measured gap, and were 0.45 eV off for electrons and 0.53 for holes (root mean square), with the largest misses on wide gaps. Their differences between two substrates under one metal beat predicting none, though for electrons only narrowly without the gaps of over 5 eV, but those between two metals on one substrate didn't: they were 0.44 eV off against 0.38, though 70% of those measured at 0.2 eV or more had the right sign. The works were compared with those of 62 pairs, mostly from liquid drops on ceramics or glass and then raised by 28% (the median by which the solid metals' calculated surface energies exceed their liquids' measured surface tensions), and were 0.76 J/m² too high on average, most of all on nitrides, SiC and diamond, and their differences were worse than predicting none (1.04 against 0.54 J/m²). The dipole is unchecked. Where two metals' barriers were calculated to differ by 0.65 eV or more, the measured difference was typically a third of that, so a ranking of metals is the calculation's, and may not hold in real contacts. The 25 electron barriers that were calculated at 0.6 eV or less, with 1.5 eV or more for holes, were 0.5 eV too low on average. About a fifth of the library was added after this comparison: most of its magnets, ordered alloys and semimetals, every crystal of over 24 atoms, and those with Pr, Nd or a noble gas. Eleven electron barriers with those metals, seven of them Cr's, were then 0.77 eV off, or 0.43 without Cr on BN, which was 2.2 eV too low. Three more were stopped unfinished.", "properties": {"electron barrier": {"bar": "missed, with an error in a change of substrate of 0.63 eV, against a bar of 0.40 and 1.31 for predicting no change", "least_change_taken_as_resolved": "0.65 eV"}, "hole barrier": {"bar": "missed, with an error in a change of substrate of 0.80 eV, against a bar of 0.40 and 1.71 for predicting no change", "least_change_taken_as_resolved": "0.8 eV"}}, "failed": {"a barrier's change between two metals on one substrate": "an error of 0.44 eV, against a bar of 0.40 and 0.38 for predicting no change", "work of separation": "an error in a change of 1.04 J/m², against a bar of 0.45 and 0.54 for predicting no change"}}, "known_limit": "Against measurements of liquid metals on crystals with a gap, this method's works of separation did worse than predicting no change. They are those of ideal, clean faces, and can be many times the measured ones, above all on diamond, SiC and nitrides.", "warnings": ["Nothing tests how far the two crystals would react in time, or whether this interface could be grown. Other faces, endings or oxygen contents can give very different values."], "caution": "Some of these results are doubtful; see the notes after them.", "substrate": {"formula": "ZnP2", "space_group": "P4_32_12", "lattice_lengths_A": [5.037, 5.037, 18.366], "face": "(001)", "cells_in_the_ending": 1, "outer_planes_before_relaxing": "ZnP, P₂ at 1.4 Å, ZnP at 2.7 Å", "on_the_relaxed_bare_face": "each element's outermost atom lies at a depth of 0.0 Å for P and 0.4 Å for Zn", "hse06_gap_eV": 2.12, "r2scan_rvv10_gap_without_spin_orbit_coupling_eV": 1.59, "spin_orbit_coupling_included": true, "bare_ionisation_energy_eV": 5.4, "bare_electron_affinity_eV": 3.27}, "film": {"formula": "Ta", "space_group": "Im-3m", "lattice_lengths_A": [3.294, 3.294, 3.294], "face": "(100)", "cells_in_the_ending": 1, "outer_planes_before_relaxing": "Ta, Ta at 1.6 Å", "note": "The lattice lengths are the unstrained crystal's, and the bare levels the strained film's.", "bare_work_function_eV": 4.27}, "fit": "5 cells of Ta(100) on 2 of ZnP₂(001), with [012] along [110], in 50.7 Å² and 83 atoms; the film is strained by −3.3% and −3.3% in the plane and +4.5% along its normal", "values": {"electron_barrier_eV": 0.98, "hole_barrier_eV": 1.14, "work_of_separation_J_per_m2": 3.21, "shortest_distance_across_A": 2.4, "interface_dipole_eV": 0.02}, "standard_errors": {}, "definitions": {"electron_barrier_eV": "The substrate's conduction edge less the Fermi level.", "hole_barrier_eV": "The Fermi level less the substrate's valence edge.", "work_of_separation_J_per_m2": "The energy to part the interface into two relaxed slabs, with the film still strained.", "shortest_distance_across_A": "The shortest distance between an atom of the substrate and one of the film.", "interface_dipole_eV": "How far joining raises the film's levels against the substrate's, from where a common vacuum level puts them."}, "search": ["the learned potential PET-MAD, with D3's dispersion, relaxed 32 placings, and has a work of separation of 3.44 J/m² for this one", "ZnP₂ ends, before relaxing and in one cell of its face, in ZnP, P₂ at 1.4 Å, ZnP at 2.7 Å"], "other_endings": [], "bonding": "shortest distance across 2.40 Å (Ta–P, the film's atom first); contacts within 1.17 times their covalent radii and 0.7 Å of both atoms' shortest: Ta–P 25.6 per nm² at 2.40–2.80 Å, Ta–Zn 17.7 per nm² at 2.66–3.09 Å", "structure": {"cell_A": [[5.037, 5.037, 0.0], [-5.037, 5.037, 0.0], [0.0, 0.0, 40.96]], "symbols": "Zn P P P P Zn Zn P P P P Zn Zn P P P P Zn Zn P P P P Zn Zn P P P P Zn Zn P P P P Zn Zn P P P P Zn Zn P P P P Zn Ta Ta Ta Ta Ta Ta Ta Ta Ta Ta Ta Ta Ta Ta Ta Ta Ta Ta Ta Ta Ta Ta Ta Ta Ta Ta Ta Ta Ta Ta Ta Ta Ta Ta Ta", "substrate_atoms": 48, "positions_from_the_learned_potential_A": [[2.03, 4.4, 6.95], [-1.41, 6.05, 6.55], [-2.4, 7.43, 7.9], [0.03, 0.04, 7.94], [0.97, 1.59, 9.14], [-0.7, 8.3, 9.29], [-3.29, 5.72, 11.14], [3.43, 4.04, 11.29], [-0.04, 9.98, 12.49], [-2.48, 7.46, 12.52], [-0.91, 6.56, 13.72], [0.77, 3.2, 13.87], [-1.84, 5.81, 15.73], [1.52, 4.12, 15.88], [2.42, 2.56, 17.08], [4.94, 5.0, 17.11], [-0.97, 8.48, 18.32], [0.7, 1.75, 18.42], [3.35, 4.51, 20.29], [-3.31, 6.01, 20.34], [-0.04, 0.68, 21.63], [-2.18, 7.54, 21.41], [1.85, 2.79, 23.32], [-0.25, 6.9, 22.61], [-3.0, 4.4, 6.95], [3.63, 6.05, 6.55], [2.63, 7.43, 7.9], [0.03, 5.07, 7.94], [0.97, 6.63, 9.14], [-0.7, 3.27, 9.29], [1.74, 5.72, 11.14], [-1.61, 4.04, 11.29], [-0.04, 4.94, 12.49], [2.56, 7.46, 12.52], [-0.91, 1.52, 13.72], [0.77, 8.24, 13.87], [3.2, 5.81, 15.73], [-3.52, 4.12, 15.88], [2.42, 7.6, 17.08], [-0.1, 5.0, 17.11], [-0.99, 3.41, 18.33], [0.68, 6.75, 18.45], [-1.88, 4.11, 20.41], [1.38, 5.81, 20.47], [-0.04, 4.65, 21.79], [1.96, 7.56, 21.68], [-4.21, 4.75, 23.35], [2.81, 5.73, 22.94], [-0.21, 1.76, 34.41], [-4.23, 4.78, 32.86], [-0.2, 1.76, 31.14], [-4.23, 4.78, 29.4], [-0.21, 1.76, 27.71], [-4.2, 4.81, 26.04], [-0.17, 1.8, 24.21], [-2.22, 5.79, 34.41], [-1.21, 3.77, 32.86], [-2.22, 5.79, 31.14], [-1.21, 3.77, 29.4], [-2.21, 5.78, 27.7], [-1.22, 3.75, 25.98], [-2.18, 5.75, 24.3], [-1.21, 8.81, 34.41], [-0.2, 6.79, 32.86], [-1.21, 8.81, 31.14], [-0.2, 6.8, 29.4], [-1.21, 8.82, 27.68], [-0.2, 6.79, 25.99], [-1.21, 8.81, 24.42], [1.81, 7.8, 34.41], [2.82, 5.79, 32.86], [1.81, 7.8, 31.14], [2.82, 5.79, 29.4], [1.81, 7.78, 27.7], [2.81, 5.79, 25.96], [1.79, 7.78, 24.23], [0.8, 4.78, 34.41], [1.81, 2.76, 32.86], [0.8, 4.78, 31.14], [1.82, 2.77, 29.4], [0.8, 4.79, 27.7], [1.79, 2.75, 26.05], [0.68, 4.75, 24.22]], "relaxed_positions_A": [[2.03, 4.4, 6.95], [-1.41, 6.05, 6.55], [-2.4, 7.43, 7.9], [0.03, 0.04, 7.94], [0.97, 1.59, 9.14], [-0.7, 8.3, 9.29], [-3.29, 5.72, 11.14], [3.43, 4.04, 11.29], [-0.04, 9.98, 12.49], [-2.48, 7.46, 12.52], [-0.91, 6.56, 13.72], [0.77, 3.2, 13.87], [-1.84, 5.81, 15.73], [1.52, 4.12, 15.88], [2.42, 2.56, 17.08], [4.94, 5.0, 17.11], [-0.98, 8.48, 18.33], [0.68, 1.77, 18.43], [3.37, 4.53, 20.3], [-3.28, 6.04, 20.36], [-0.03, 0.69, 21.66], [-2.18, 7.58, 21.42], [1.89, 2.81, 23.37], [-0.29, 6.92, 22.64], [-3.0, 4.4, 6.95], [3.63, 6.05, 6.55], [2.63, 7.43, 7.9], [0.03, 5.07, 7.94], [0.97, 6.63, 9.14], [-0.7, 3.27, 9.29], [1.74, 5.72, 11.14], [-1.61, 4.04, 11.29], [-0.04, 4.94, 12.49], [2.56, 7.46, 12.52], [-0.91, 1.52, 13.72], [0.77, 8.24, 13.87], [3.2, 5.81, 15.73], [-3.52, 4.12, 15.88], [2.42, 7.6, 17.08], [-0.1, 5.0, 17.11], [-1.01, 3.42, 18.34], [0.67, 6.76, 18.45], [-1.88, 4.12, 20.44], [1.39, 5.81, 20.46], [-0.04, 4.7, 21.81], [1.93, 7.55, 21.71], [-4.25, 4.72, 23.39], [2.78, 5.68, 22.98], [-0.24, 1.76, 34.57], [-4.27, 4.78, 33.02], [-0.24, 1.76, 31.3], [-4.26, 4.78, 29.56], [-0.23, 1.77, 27.84], [-4.26, 4.82, 26.17], [-0.18, 1.82, 24.22], [-2.25, 5.79, 34.57], [-1.25, 3.77, 33.02], [-2.25, 5.79, 31.3], [-1.24, 3.77, 29.56], [-2.26, 5.79, 27.84], [-1.25, 3.77, 26.08], [-2.22, 5.76, 24.42], [-1.25, 8.81, 34.57], [-0.24, 6.79, 33.02], [-1.24, 8.81, 31.3], [-0.23, 6.79, 29.56], [-1.25, 8.83, 27.83], [-0.22, 6.77, 26.12], [-1.19, 8.79, 24.54], [1.78, 7.8, 34.57], [2.78, 5.79, 33.02], [1.78, 7.8, 31.3], [2.79, 5.79, 29.56], [1.78, 7.79, 27.82], [2.78, 5.82, 26.07], [1.78, 7.77, 24.29], [0.77, 4.78, 34.57], [1.78, 2.76, 33.02], [0.77, 4.78, 31.3], [1.78, 2.76, 29.56], [0.77, 4.79, 27.82], [1.76, 2.76, 26.16], [0.65, 4.72, 24.26]], "largest_force_eV_per_A": 0.067}, "notes_on_the_results": {"warnings": ["The joined cell has rearranged, moving an atom of Zn in ZnP₂ by 1.9 Å, and another search could end elsewhere.", "The crystals have begun to react or mix, and the values include that. These atoms have lost at least half of their shortest bonds to their own crystal, and are bonded to the other: 2 P of ZnP₂ (from P to Ta)."]}, "run_times": ["structure search with the learned potential PET-MAD and D3 (83 atoms): 99 s on 16 vCPUs (Intel Xeon).", "r²SCAN+rVV10 potentials and edges of a bulk crystal in our DFT code (24 atoms): 7 s on 16 vCPUs (AMD EPYC).", "HSE06 band edges of a bulk crystal in our DFT code (24 atoms): 18 s on 60 vCPUs (AMD EPYC).", "r²SCAN+rVV10 relaxation of a slab in our DFT code, 3 runs (35 to 83 atoms): 39 to 111 s each on 16 vCPUs (AMD EPYC, Intel Xeon).", "r²SCAN+rVV10 single point of a slab in our DFT code, 2 runs (48 to 83 atoms): 180 to 215 s each on 16 vCPUs (AMD EPYC, Intel Xeon).", "r²SCAN+rVV10 single point of a slab in our DFT code (35 atoms): 366 s on 16 vCPUs (Intel Xeon)."]}